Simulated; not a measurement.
{"material": "amorphous Mg₅₅Si₃₇Ta₈ oxynitride with 8% N", "family": "silicate, aluminate and oxynitride glasses", "design": {"Al": 0, "Mg": 55, "Sr": 0, "La": 0, "Y": 0, "Sc": 0, "Ta": 8, "Ti": 0, "nitrogen": 8}, "nominal_atomic_percent": {"Mg": 22.61, "Si": 15.21, "Ta": 3.29, "O": 54.18, "N": 4.71}, "method": "One small cell of this glass, which a learned potential quenched from the melt. r²SCAN in the DFT code relaxed the atoms without spin, in a cell whose volume the potential had set, and HSE06 was run on the result. A gap lies between a cell's highest filled and lowest empty levels at Γ, so tail and defect states count. The formation energy is from the elements' crystals and O₂ and N₂ molecules, with no correction. The quench is many orders of magnitude faster than any real melt's, and the glass has no hydrogen or pores, so a deposited film may be denser or lighter. This composition may crystallise, unmix or lose nitrogen when it is really melted.", "check_against_measurements": "None of these values has been checked against measurements.", "atoms_in_the_cell": {"Mg": 18, "N": 4, "O": 43, "Si": 13, "Ta": 2}, "shows_crystalline_order": false, "formation_energy_ev_per_atom": -2.75, "r2scan_gap_ev": 4.081, "hse06_gap_ev": 5.052, "relaxation": {"converged": true, "steps": 10, "energy_change_ev": -0.113, "largest_force_left_ev_per_angstrom": 0.02}, "structure_from_the_learned_potential": {"cubic_cell_side_angstrom": 9.958, "positions_angstrom": {"Mg": [[3.768, 6.139, 9.821], [2.954, 9.278, 8.145], [5.785, 5.378, 7.677], [9.255, 0.109, 9.318], [2.35, 0.838, 0.884], [8.929, 6.426, 2.668], [0.442, 1.716, 5.809], [7.801, 4.222, 5.128], [0.465, 9.063, 2.804], [5.307, 0.797, 0.088], [2.442, 6.824, 2.898], [0.298, 4.498, 7.502], [7.709, 7.467, 9.802], [3.905, 3.496, 1.838], [5.66, 7.971, 4.952], [3.3, 2.067, 4.333], [2.844, 6.53, 6.725], [5.939, 1.453, 5.48]], "N": [[1.084, 7.792, 4.341], [5.928, 8.547, 2.761], [9.926, 4.909, 9.524], [8.989, 0.579, 7.072]], "O": [[8.628, 8.442, 2.628], [4.285, 3.84, 3.737], [2.734, 8.52, 6.424], [5.661, 6.936, 9.172], [1.477, 9.784, 9.342], [7.107, 4.578, 8.952], [3.833, 4.834, 7.985], [6.83, 9.477, 5.581], [5.209, 7.35, 6.753], [3.559, 5.986, 4.965], [0.293, 2.599, 4.053], [0.803, 5.763, 2.106], [4.347, 6.434, 1.751], [1.55, 2.953, 7.248], [5.566, 2.377, 1.521], [6.566, 1.966, 7.29], [7.498, 0.916, 2.604], [4.031, 0.011, 1.449], [7.198, 6.439, 1.537], [7.791, 3.549, 1.848], [0.5, 0.801, 1.893], [8.573, 2.131, 9.13], [3.505, 8.586, 3.827], [5.876, 6.153, 3.818], [8.956, 5.86, 4.579], [7.269, 9.431, 0.49], [8.835, 3.298, 6.664], [5.911, 4.718, 5.835], [2.471, 2.256, 2.469], [6.837, 2.789, 4.149], [1.705, 8.211, 1.501], [4.843, 9.448, 8.525], [3.576, 1.871, 9.268], [2.657, 4.578, 0.613], [9.621, 8.059, 9.656], [2.406, 7.386, 9.013], [0.401, 3.27, 1.364], [0.891, 6.027, 6.472], [1.846, 0.51, 4.872], [7.313, 8.496, 7.949], [9.026, 7.971, 6.134], [4.028, 2.214, 6.239], [4.782, 0.806, 3.941]], "Si": [[4.519, 9.569, 2.913], [1.263, 8.193, 9.902], [5.685, 8.156, 8.08], [0.027, 6.887, 5.374], [4.843, 5.063, 4.637], [1.061, 4.726, 0.886], [6.827, 2.411, 2.577], [7.383, 9.337, 2.124], [2.239, 8.892, 4.953], [5.813, 6.839, 2.306], [8.069, 9.181, 6.594], [0.807, 2.24, 2.593], [8.14, 2.021, 7.477]], "Ta": [[8.397, 3.851, 0.059], [3.337, 2.976, 7.761]]}}, "structure_relaxed_by_dft": {"cubic_cell_side_angstrom": 9.958, "positions_angstrom": {"Mg": [[3.741, 6.168, 9.809], [2.958, 9.232, 8.091], [5.763, 5.43, 7.643], [9.455, 0.214, 9.228], [2.404, 0.838, 0.898], [8.879, 6.402, 2.677], [0.471, 1.735, 5.811], [7.771, 4.219, 5.136], [0.425, 9.022, 2.743], [5.334, 0.737, 0.091], [2.41, 6.818, 2.925], [0.259, 4.51, 7.541], [7.697, 7.598, 9.829], [3.919, 3.468, 1.812], [5.98, 7.914, 4.924], [3.322, 2.065, 4.341], [2.805, 6.465, 6.659], [5.961, 1.43, 5.472]], "N": [[1.011, 7.815, 4.349], [5.914, 8.523, 2.83], [9.845, 4.921, 9.561], [9.06, 0.602, 7.098]], "O": [[8.587, 8.418, 2.583], [4.313, 3.813, 3.711], [2.731, 8.439, 6.393], [5.645, 6.953, 9.128], [1.544, 9.804, 9.335], [7.033, 4.529, 8.933], [3.812, 4.894, 7.963], [6.941, 9.513, 5.567], [5.334, 7.36, 6.681], [3.521, 5.935, 4.924], [0.328, 2.574, 4.053], [0.747, 5.748, 2.128], [4.331, 6.434, 1.734], [1.544, 2.965, 7.34], [5.601, 2.362, 1.528], [6.593, 1.917, 7.278], [7.528, 0.913, 2.635], [4.057, 9.936, 1.453], [7.17, 6.45, 1.5], [7.815, 3.57, 1.893], [0.546, 0.776, 1.888], [8.58, 2.151, 9.126], [3.379, 8.596, 3.743], [5.891, 6.112, 3.792], [8.883, 5.892, 4.594], [7.102, 9.448, 0.541], [8.834, 3.31, 6.67], [5.883, 4.712, 5.832], [2.509, 2.225, 2.473], [6.847, 2.776, 4.172], [1.689, 8.165, 1.483], [4.828, 9.445, 8.47], [3.626, 1.943, 9.304], [2.618, 4.602, 0.609], [9.62, 8.163, 9.647], [2.373, 7.385, 8.983], [0.418, 3.237, 1.376], [0.854, 5.996, 6.456], [1.887, 0.53, 4.956], [7.315, 8.572, 7.989], [9.006, 7.935, 6.215], [4.016, 2.259, 6.274], [4.773, 0.779, 3.98]], "Si": [[4.493, 9.539, 2.944], [1.271, 8.21, 9.891], [5.7, 8.169, 8.035], [9.948, 6.883, 5.385], [4.831, 5.045, 4.616], [1.015, 4.712, 0.912], [6.846, 2.408, 2.601], [7.336, 9.344, 2.151], [2.206, 8.893, 4.95], [5.793, 6.826, 2.292], [8.116, 9.21, 6.639], [0.849, 2.214, 2.599], [8.151, 2.028, 7.471]], "Ta": [[8.311, 3.855, 0.067], [3.338, 3.022, 7.793]]}}, "run_times": ["a learned potential's quench at 7 K/ps in LAMMPS, 4 melts to a run, 4 runs (399 to 401 atoms): 4,792 to 4,815 s each on 4 vCPUs (AMD EPYC).", "a learned potential's quench of 6 small cells in LAMMPS (80 atoms): 246 s on 4 vCPUs (AMD EPYC).", "r²SCAN relaxation, 6 runs (78 to 81 atoms): 21 to 76 s each on 16 vCPUs (AMD EPYC).", "r²SCAN single point, 6 runs (78 to 81 atoms): 5 to 8 s each on 16 vCPUs (AMD EPYC).", "HSE06 single point, 6 runs (78 to 81 atoms): 26 to 54 s each on 16 vCPUs (AMD EPYC)."]}